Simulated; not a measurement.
{"material": "I4/mmm Bi₂O₂Se(103) on Ibam SiSe₂(110)", "family": "junctions of semiconductors and insulators", "design": {"substrate": "SiSe2", "film": "Bi2O2Se", "fit": 1}, "method": "One abrupt interface between two stoichiometric slabs in vacuum, at 0 K, with the film strained to the substrate. Indices are on the axes of each space group's standard setting. Each crystal was relaxed beforehand in r²SCAN+rVV10 in VASP. The learned potential PET-MAD ranked its faces and endings, and with D3 chose the arrangement, and but for magnetic metals and some other magnets set the film's thinning and inner displacements and each slab's far face, which DFT holds as they are. r²SCAN+rVV10 in our DFT code (PAW, 480 eV, dipole correction) relaxed up to 6 Å on each side of the interface, and the same atoms of each slab alone, for up to three pairs of endings. The values are those of the pair with the highest work of separation less the cost of its two cuts, which is the potential's less what the bare slabs gain in DFT. Band edges are those of the unstrained bulk crystals in HSE06, plus any spin–orbit shift, lined up by the atoms' potentials in each slab's middle, and followed to the interface along any field there. The spin–orbit shifts of Bi₂O₂Se are HSE06's own, on that build. They're how far the whole zone's edges move, against the mean potential, when the coupling is turned on. The spin–orbit shifts of SiSe₂ are from r²SCAN in VASP. A bare slab's levels follow its field only until a band edge reaches the Fermi level, but the dipole follows it all the way, as the joined cell's levels do.", "check_against_measurements": {"summary": "The valence offsets were compared with published measurements on 103 pairs, whatever face was measured, and the conduction offsets on 40, many of them derived from measured gaps. They were 0.91 and 0.93 eV off (root mean square). Half of the valence offsets were within 0.38 eV, but 19 missed by over 1 eV, and the worst by 3.9 eV. Sorted afterwards, those with a face that is said to be made neutral by a partly filled plane, or with a warning of a field, did no better than predicting no change, and those with a gap of over 6 eV were about 1.2 eV off. The work and the dipole are unchecked. About a fifth of the library was added after this comparison: most of its magnets, ordered alloys and semimetals, every crystal of over 24 atoms, and those with Pr, Nd or a noble gas.", "properties": {"valence offset": {"bar": "missed, with a mean error in a change of 0.92 eV, against a bar of 0.35 and 1.76 for predicting no change", "least_change_taken_as_resolved": "0.95 eV"}, "conduction offset": {"bar": "missed, with a mean error in a change of 0.70 eV, against a bar of 0.35 and 1.42 for predicting no change", "least_change_taken_as_resolved": "0.95 eV"}}}, "known_limit": "Our DFT code often warns that a k-mesh, which is shifted off Γ, lacks the crystal's symmetry. For 107 bulk crystals with that warning, the HSE06 gaps were within 0.1 eV of VASP's. Its effect on the slabs is untested.", "warnings": ["Nothing tests how far the two crystals would react in time, or whether this interface could be grown. Other faces, endings or oxygen contents can give very different values."], "caution": "Some of these results are doubtful; see the notes after them.", "substrate": {"formula": "SiSe2", "space_group": "Ibam", "lattice_lengths_A": [6.008, 9.642, 5.851], "face": "(110)", "cells_in_the_ending": 1, "outer_planes_before_relaxing": "Se, Se at 1.3 Å, Si₂ at 1.7 Å, Se at 2.2 Å", "on_the_relaxed_bare_face": "each element's outermost atom lies at a depth of 0.0 Å for Se and 1.7 Å for Si", "hse06_gap_eV": 2.65, "r2scan_rvv10_gap_without_spin_orbit_coupling_eV": 2.04, "spin_orbit_coupling_included": true, "bare_ionisation_energy_eV": 6.18, "bare_electron_affinity_eV": 3.53}, "film": {"formula": "Bi2O2Se", "space_group": "I4/mmm", "lattice_lengths_A": [3.884, 3.884, 12.224], "face": "(103)", "cells_in_the_ending": 1, "outer_planes_before_relaxing": "O, BiSe at 0.6 Å, Bi at 0.9 Å, O at 1.4 Å", "on_the_relaxed_bare_face": "each element's outermost atom lies at a depth of 0.0 Å for O, 0.6 Å for Bi and 0.8 Å for Se", "note": "The lattice lengths are the unstrained crystal's, and the bare levels the strained film's.", "hse06_gap_eV": 0.86, "r2scan_rvv10_gap_without_spin_orbit_coupling_eV": 0.85, "spin_orbit_coupling_included": true, "bare_ionisation_energy_eV": null, "bare_electron_affinity_eV": null}, "fit": "3 cells of Bi₂O₂Se(103) on 3 of SiSe₂(110), with [33-1] along [1-13], in 99.7 Å² and 192 atoms; the film is strained by +3.9% and −2.5% in the plane and −0.7% along its normal", "values": {"valence_offset_eV": 0.78, "conduction_offset_eV": -1.01, "work_of_separation_J_per_m2": 0.24, "shortest_distance_across_A": 2.8, "interface_dipole_eV": 0.12, "alignment": "straddling (type I), with the lower conduction edge in Bi₂O₂Se and the higher valence edge in Bi₂O₂Se"}, "standard_errors": {}, "definitions": {"valence_offset_eV": "The film's valence edge less the substrate's.", "conduction_offset_eV": "The film's conduction edge less the substrate's.", "work_of_separation_J_per_m2": "The energy to part the interface into two relaxed slabs, with the film still strained.", "shortest_distance_across_A": "The shortest distance between an atom of the substrate and one of the film.", "interface_dipole_eV": "How far joining raises the film's levels against the substrate's, from where a common vacuum level puts them."}, "search": ["the learned potential PET-MAD, with D3's dispersion, relaxed 32 placings, and has a work of separation of 0.26 J/m² for this one", "SiSe₂ ends, before relaxing and in one cell of its face, in Se, Se at 1.3 Å, Si₂ at 1.7 Å, Se at 2.2 Å", "Bi₂O₂Se ends, before relaxing and in one cell of its face, in O, BiSe at 0.6 Å, Bi at 0.9 Å, O at 1.4 Å"], "other_endings": [], "bonding": "shortest distance across 2.80 Å (O–Se, the film's atom first); contacts within 1.17 times their covalent radii and 0.7 Å of both atoms' shortest: none", "structure": {"cell_A": [[-8.776, -5.68, 0.0], [8.776, -5.68, 0.0], [0.0, 0.0, 56.0]], "symbols": "Se Se Si Si Se Se Se Se Si Si Se Se Se Se Si Si Se Se Se Se Si Si Se Se Se Se Si Si Se Se Se Se Si Si Se Se Se Se Si Si Se Se Se Se Si Si Se Se Se Se Si Si Se Se Se Se Si Si Se Se Se Se Si Si Se Se Se Se Si Si Se Se O Bi Se Bi O O Bi Se Bi O O Bi Se Bi O O Bi Se Bi O O Bi Se Bi O O Bi Se Bi O O Bi Se Bi O O Bi Se Bi O O Bi Se Bi O O Bi Se Bi O O Bi Se Bi O O Bi Se Bi O O Bi Se Bi O O Bi Se Bi O O Bi Se Bi O O Bi Se Bi O O Bi Se Bi O O Bi Se Bi O O Bi Se Bi O O Bi Se Bi O O Bi Se Bi O O Bi Se Bi O O Bi Se Bi O O Bi Se Bi O", "substrate_atoms": 72, "positions_from_the_learned_potential_A": [[-2.94, -2.11, 7.13], [-0.02, -0.12, 8.47], [4.37, -7.51, 8.85], [-1.48, -1.83, 8.85], [-0.02, -3.54, 9.21], [5.83, -7.23, 10.58], [-2.93, -5.34, 12.25], [0.0, -3.31, 13.52], [1.46, -5.01, 13.97], [-1.46, -5.01, 13.97], [5.85, -6.7, 14.43], [-2.93, -4.67, 15.69], [0.0, -2.84, 17.35], [5.85, -6.49, 18.61], [-1.46, -2.5, 19.07], [4.39, -8.18, 19.07], [-2.93, -4.2, 19.53], [0.0, -2.17, 20.79], [5.8, -6.07, 22.37], [-2.97, -3.91, 24.15], [-1.47, -5.62, 24.33], [1.46, -5.66, 24.13], [-0.03, -1.75, 24.5], [0.11, -5.27, 25.93], [2.91, -2.11, 7.13], [-2.94, -5.8, 8.47], [1.44, -1.83, 8.85], [-4.41, -7.51, 8.85], [-2.95, -9.22, 9.21], [-5.87, -7.23, 10.58], [2.93, -5.34, 12.25], [-2.93, -8.99, 13.52], [7.31, -5.01, 13.97], [4.39, -5.01, 13.97], [-5.85, -6.7, 14.43], [2.93, -4.67, 15.69], [-2.93, -8.52, 17.35], [-5.85, -6.49, 18.61], [-4.39, -8.18, 19.07], [1.46, -2.5, 19.07], [2.93, -4.2, 19.53], [-2.93, -7.85, 20.79], [-5.71, -6.01, 22.54], [2.93, -3.98, 23.71], [4.36, -5.71, 24.1], [7.33, -5.72, 24.01], [-2.9, -7.33, 24.87], [5.91, -5.32, 25.75], [-0.02, -7.79, 7.13], [2.91, -5.8, 8.47], [-1.48, -7.51, 8.85], [1.44, -7.51, 8.85], [2.9, -9.22, 9.21], [-0.02, -7.23, 10.58], [0.0, -11.02, 12.25], [2.93, -8.99, 13.52], [-4.39, -5.01, 13.97], [-7.31, -5.01, 13.97], [-0.0, -6.7, 14.43], [0.0, -10.35, 15.69], [2.93, -8.52, 17.35], [-0.0, -6.49, 18.61], [1.46, -8.18, 19.07], [-1.46, -8.18, 19.07], [0.0, -9.88, 19.53], [2.93, -7.85, 20.79], [-0.12, -5.96, 22.51], [0.01, -9.71, 23.6], [-7.33, -5.73, 24.11], [-4.42, -5.67, 24.4], [2.9, -7.38, 24.6], [-6.05, -5.4, 25.96], [-1.17, -7.07, 48.87], [-3.4, -7.07, 48.34], [-6.0, -5.17, 48.08], [-0.32, -5.19, 47.98], [-2.48, -5.18, 47.52], [-3.83, -7.07, 46.17], [-6.13, -7.07, 45.82], [-0.2, -7.06, 45.52], [-2.99, -5.18, 45.13], [-5.17, -5.17, 44.71], [2.08, -1.39, 43.4], [-0.17, -5.17, 42.9], [-2.99, -7.06, 42.7], [-5.76, -5.18, 42.48], [0.74, -10.85, 41.98], [-0.71, -5.17, 40.61], [-2.96, -5.17, 40.11], [-5.78, -7.06, 39.9], [0.23, -7.07, 39.68], [-2.04, -7.07, 39.19], [-3.49, -5.17, 37.82], [-5.74, -5.17, 37.31], [0.21, -5.17, 37.11], [-2.56, -7.07, 36.89], [-4.83, -7.07, 36.4], [-6.28, -5.17, 35.03], [0.25, -7.06, 34.52], [-2.57, -5.17, 34.32], [-5.35, -7.07, 34.1], [1.16, -1.39, 33.61], [-0.36, -7.08, 32.29], [-2.53, -7.08, 31.85], [-5.35, -5.17, 31.51], [0.6, -1.38, 31.19], [-1.7, -5.18, 30.84], [-3.05, -7.07, 29.5], [-5.21, -7.11, 29.01], [0.37, -10.85, 28.88], [-2.15, -5.17, 28.66], [-4.33, -5.16, 28.19], [7.61, -5.17, 48.87], [5.37, -5.18, 48.34], [2.77, -3.28, 48.08], [-0.32, -8.97, 47.98], [-2.48, -8.96, 47.52], [4.94, -5.18, 46.17], [2.65, -5.18, 45.82], [-0.2, -10.84, 45.52], [-2.99, -8.96, 45.13], [3.61, -3.28, 44.71], [2.08, -5.17, 43.4], [-0.17, -8.96, 42.9], [5.79, -5.17, 42.7], [3.01, -3.29, 42.48], [0.74, -3.28, 41.98], [-0.71, -8.96, 40.61], [-2.96, -8.96, 40.11], [3.0, -5.17, 39.9], [0.23, -10.86, 39.68], [6.73, -5.17, 39.19], [-3.49, -8.96, 37.82], [3.03, -3.28, 37.31], [0.21, -8.95, 37.11], [6.22, -5.18, 36.89], [3.95, -5.17, 36.4], [2.5, -3.28, 35.03], [0.25, -10.85, 34.52], [-2.57, -8.95, 34.32], [3.43, -5.18, 34.1], [1.16, -5.17, 33.61], [-0.37, -10.85, 32.3], [6.25, -5.17, 31.84], [3.43, -3.26, 31.47], [0.6, -5.17, 31.17], [-1.69, -8.96, 30.82], [5.73, -5.17, 29.46], [3.57, -5.18, 29.02], [0.46, -3.25, 28.94], [-2.09, -8.96, 28.62], [4.4, -3.28, 28.11], [-1.17, -3.28, 48.87], [-3.4, -3.28, 48.34], [2.77, -7.07, 48.08], [-0.32, -1.4, 47.98], [6.29, -7.07, 47.52], [-3.83, -3.28, 46.17], [2.65, -8.96, 45.82], [-0.2, -3.27, 45.52], [5.78, -7.07, 45.13], [3.61, -7.07, 44.71], [2.08, -8.96, 43.4], [-0.17, -1.38, 42.9], [-2.99, -3.27, 42.7], [3.01, -7.07, 42.48], [0.74, -7.07, 41.98], [-0.71, -1.39, 40.61], [5.82, -7.06, 40.11], [3.0, -8.95, 39.9], [0.23, -3.29, 39.68], [-2.04, -3.28, 39.19], [5.28, -7.07, 37.82], [3.03, -7.06, 37.31], [0.21, -1.38, 37.11], [-2.56, -3.29, 36.89], [-4.83, -3.28, 36.4], [2.5, -7.07, 35.03], [0.25, -3.28, 34.52], [6.2, -7.06, 34.32], [3.43, -8.97, 34.1], [1.16, -8.96, 33.61], [-0.36, -3.26, 32.29], [-2.53, -3.27, 31.85], [3.44, -7.06, 31.48], [0.6, -8.95, 31.19], [-1.69, -1.38, 30.83], [-3.04, -3.27, 29.51], [3.57, -8.93, 29.05], [0.47, -7.09, 28.96], [-2.09, -1.38, 28.63], [4.4, -7.08, 28.15]], "relaxed_positions_A": [[-2.94, -2.11, 7.13], [-0.02, -0.12, 8.47], [4.37, -7.51, 8.85], [-1.48, -1.83, 8.85], [-0.02, -3.54, 9.21], [5.83, -7.23, 10.58], [-2.93, -5.34, 12.25], [0.0, -3.31, 13.52], [1.46, -5.01, 13.97], [-1.46, -5.01, 13.97], [5.85, -6.7, 14.43], [-2.93, -4.67, 15.69], [0.0, -2.84, 17.35], [5.85, -6.49, 18.61], [-1.46, -2.5, 19.07], [4.39, -8.18, 19.07], [-2.93, -4.2, 19.53], [0.0, -2.17, 20.79], [5.78, -6.04, 22.35], [-2.99, -3.9, 24.02], [-1.49, -5.6, 24.28], [1.43, -5.64, 24.13], [-0.05, -1.71, 24.51], [0.06, -5.21, 25.89], [2.91, -2.11, 7.13], [-2.94, -5.8, 8.47], [1.44, -1.83, 8.85], [-4.41, -7.51, 8.85], [-2.95, -9.22, 9.21], [-5.87, -7.23, 10.58], [2.93, -5.34, 12.25], [-2.93, -8.99, 13.52], [7.31, -5.01, 13.97], [4.39, -5.01, 13.97], [-5.85, -6.7, 14.43], [2.93, -4.67, 15.69], [-2.93, -8.52, 17.35], [-5.85, -6.49, 18.61], [-4.39, -8.18, 19.07], [1.46, -2.5, 19.07], [2.93, -4.2, 19.53], [-2.93, -7.85, 20.79], [-5.75, -6.01, 22.51], [2.91, -3.96, 23.69], [4.35, -5.68, 24.1], [7.31, -5.68, 24.02], [-2.93, -7.29, 24.84], [5.88, -5.28, 25.75], [-0.02, -7.79, 7.13], [2.91, -5.8, 8.47], [-1.48, -7.51, 8.85], [1.44, -7.51, 8.85], [2.9, -9.22, 9.21], [-0.02, -7.23, 10.58], [0.0, -11.02, 12.25], [2.93, -8.99, 13.52], [-4.39, -5.01, 13.97], [-7.31, -5.01, 13.97], [0.0, -6.7, 14.43], [0.0, -10.35, 15.69], [2.93, -8.52, 17.35], [0.0, -6.49, 18.61], [1.46, -8.18, 19.07], [-1.46, -8.18, 19.07], [0.0, -9.88, 19.53], [2.93, -7.85, 20.79], [-0.12, -5.97, 22.48], [-0.01, -9.67, 23.59], [-7.35, -5.69, 24.11], [-4.44, -5.64, 24.36], [2.88, -7.34, 24.61], [-6.05, -5.35, 25.95], [-1.16, -7.08, 48.88], [-3.39, -7.09, 48.35], [-5.99, -5.19, 48.09], [-0.31, -5.2, 47.99], [-2.47, -5.19, 47.53], [-3.83, -7.08, 46.18], [-6.12, -7.08, 45.83], [-0.19, -7.07, 45.53], [-2.98, -5.19, 45.14], [-5.16, -5.19, 44.72], [2.09, -1.4, 43.41], [-0.17, -5.19, 42.91], [-2.98, -7.07, 42.71], [-5.76, -5.2, 42.49], [0.75, -10.87, 41.99], [-0.7, -5.19, 40.62], [-2.95, -5.19, 40.12], [-5.77, -7.07, 39.91], [0.23, -7.09, 39.69], [-2.03, -7.08, 39.2], [-3.49, -5.19, 37.83], [-5.74, -5.19, 37.32], [0.22, -5.18, 37.12], [-2.55, -7.09, 36.9], [-4.82, -7.08, 36.41], [-6.27, -5.19, 35.04], [0.25, -7.08, 34.53], [-2.56, -5.18, 34.33], [-5.34, -7.09, 34.11], [1.17, -1.4, 33.62], [-0.35, -7.1, 32.29], [-2.51, -7.09, 31.86], [-5.37, -5.18, 31.48], [0.62, -1.4, 31.23], [-1.68, -5.19, 30.85], [-3.04, -7.08, 29.51], [-5.17, -7.14, 29.0], [0.33, -10.87, 28.85], [-2.12, -5.19, 28.67], [-4.3, -5.18, 28.13], [7.62, -5.19, 48.88], [5.38, -5.19, 48.35], [2.78, -3.29, 48.09], [-0.31, -8.99, 47.99], [-2.47, -8.98, 47.53], [4.95, -5.19, 46.18], [2.66, -5.19, 45.83], [-0.19, -10.86, 45.53], [-2.98, -8.98, 45.14], [3.62, -3.3, 44.72], [2.09, -5.19, 43.41], [-0.17, -8.97, 42.91], [5.79, -5.18, 42.71], [3.02, -3.3, 42.49], [0.75, -3.3, 41.99], [-0.7, -8.97, 40.62], [-2.95, -8.97, 40.12], [3.01, -5.18, 39.91], [0.23, -10.88, 39.69], [6.74, -5.19, 39.2], [-3.49, -8.97, 37.83], [3.04, -3.29, 37.32], [0.22, -8.97, 37.12], [6.22, -5.2, 36.9], [3.96, -5.19, 36.41], [2.5, -3.29, 35.04], [0.25, -10.87, 34.53], [-2.56, -8.97, 34.33], [3.44, -5.2, 34.11], [1.17, -5.19, 33.62], [-0.36, -10.87, 32.3], [6.27, -5.19, 31.84], [3.42, -3.28, 31.43], [0.61, -5.19, 31.19], [-1.68, -8.98, 30.83], [5.75, -5.19, 29.47], [3.62, -5.2, 28.99], [0.44, -3.27, 28.94], [-2.03, -8.97, 28.63], [4.41, -3.29, 28.09], [-1.16, -3.3, 48.88], [-3.39, -3.3, 48.35], [2.78, -7.08, 48.09], [-0.31, -1.41, 47.99], [6.3, -7.08, 47.53], [-3.83, -3.3, 46.18], [2.66, -8.98, 45.83], [-0.19, -3.29, 45.53], [5.79, -7.08, 45.14], [3.62, -7.08, 44.72], [2.09, -8.97, 43.41], [-0.17, -1.4, 42.91], [-2.98, -3.29, 42.71], [3.02, -7.09, 42.49], [0.75, -7.08, 41.99], [-0.7, -1.4, 40.62], [5.83, -7.08, 40.12], [3.01, -8.97, 39.91], [0.23, -3.3, 39.69], [-2.03, -3.3, 39.2], [5.29, -7.08, 37.83], [3.04, -7.08, 37.32], [0.22, -1.39, 37.12], [-2.55, -3.3, 36.9], [-4.82, -3.3, 36.41], [2.5, -7.08, 35.04], [0.25, -3.29, 34.53], [6.21, -7.07, 34.33], [3.44, -8.98, 34.11], [1.17, -8.98, 33.62], [-0.35, -3.27, 32.29], [-2.51, -3.29, 31.86], [3.42, -7.08, 31.44], [0.62, -8.96, 31.22], [-1.68, -1.39, 30.83], [-3.03, -3.3, 29.52], [3.61, -8.94, 29.02], [0.43, -7.11, 28.95], [-2.02, -1.4, 28.63], [4.42, -7.1, 28.11]], "largest_force_eV_per_A": 0.024}, "notes_on_the_results": {"warnings": ["The slab of Bi₂O₂Se carries a field, by which its levels are put 0.15 eV lower at the interface than in its middle. The values are less sure for that.", "The comparison with measurements had no search of the whole zone, and took every spin–orbit shift from r²SCAN, so it doesn't test how the edges of Bi₂O₂Se are found here."], "why_null": "Values of bare_ionisation_energy_eV and bare_electron_affinity_eV that aren't known to be sound are left out."}, "run_times": ["structure search with the learned potential PET-MAD and D3 (192 atoms): 521 s on 16 vCPUs (AMD EPYC).", "r²SCAN+rVV10 potentials and edges of a bulk crystal in our DFT code, 2 runs (5 to 6 atoms): 5 to 6 s each on 16 vCPUs (AMD EPYC).", "HSE06 band edges of a bulk crystal in our DFT code, 2 runs (5 to 6 atoms): 6 to 11 s each on 16 vCPUs (AMD EPYC).", "r²SCAN+rVV10 relaxation of a slab in our DFT code, 3 runs (72 to 192 atoms): 147 to 681 s each on 16 vCPUs (Intel Xeon).", "r²SCAN+rVV10 single point of a slab in our DFT code, 3 runs (72 to 192 atoms): 47 to 514 s each on 16 vCPUs (Intel Xeon).", "HSE06 band edges of SiSe₂, at listed points and over the zone, in our DFT code (6 atoms): 18 s on 16 vCPUs (Intel Xeon).", "HSE06 band edges of Bi₂O₂Se, at listed points and over the zone, in our DFT code (5 atoms): 14 s on 16 vCPUs (AMD EPYC).", "HSE06 band edges of Bi₂O₂Se over the zone, without and with spin–orbit coupling, each started from r²SCAN, in our DFT code (5 atoms): 34 s on 16 vCPUs (Intel Xeon)."]}